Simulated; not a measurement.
{"material": "R3c BiAlO₃(11-20) on P-43m Cu₃TaS₄(110)", "family": "junctions of semiconductors and insulators", "design": {"substrate": "Cu3TaS4", "film": "BiAlO3", "fit": 1}, "method": "One abrupt interface between two stoichiometric slabs in vacuum, at 0 K, with the film strained to the substrate. Indices are on the axes of each space group's standard setting. Each crystal was relaxed beforehand in r²SCAN+rVV10 in VASP. The learned potential PET-MAD ranked its faces and endings, and with D3 chose the arrangement, and but for magnetic metals and some other magnets set the film's thinning and inner displacements and each slab's far face, which DFT holds as they are. r²SCAN+rVV10 in our DFT code (PAW, 480 eV, dipole correction) relaxed up to 6 Å on each side of the interface, and the same atoms of each slab alone, for up to three pairs of endings. The values are those of the pair with the highest work of separation less the cost of its two cuts, which is the potential's less what the bare slabs gain in DFT. That pair's bare film is then compared, by its shape, with a table, made once beforehand, of the substrates that this library's calculations relaxed for the same cut of its face. Here the most like of them lies clearly above the lowest in a cell that tiles this one, of those with no more paired anions. So the film is also started from that lowest slab, strained to fit, and relaxed and run in the same way as the search's. It ends 0.25 J/m² lower, so the work of separation, the film's bare levels and the dipole are that film's. The field that carries the film's band edges to the interface in the joined cell is still fitted with the search's own film. Band edges are those of the unstrained bulk crystals in HSE06, plus any spin–orbit shift, lined up by the atoms' potentials in each slab's middle, and followed to the interface along any field there. The spin–orbit shifts of BiAlO₃ are HSE06's own, on that build. They're how far the whole zone's edges move, against the mean potential, when the coupling is turned on. The spin–orbit shifts of Cu₃TaS₄ are from r²SCAN in VASP.", "check_against_measurements": {"summary": "The valence offsets were compared with published measurements on 103 pairs, whatever face was measured, and the conduction offsets on 40, many of them derived from measured gaps. They were 0.91 and 0.93 eV off (root mean square). Half of the valence offsets were within 0.38 eV, but 19 missed by over 1 eV, and the worst by 3.9 eV. Sorted afterwards, those with a face that is said to be made neutral by a partly filled plane, or with a warning of a field, did no better than predicting no change, and those with a gap of over 6 eV were about 1.2 eV off. The work and the dipole are unchecked. About a fifth of the library was added after this comparison: most of its magnets, ordered alloys and semimetals, every crystal of over 24 atoms, and those with Pr, Nd or a noble gas.", "properties": {"valence offset": {"bar": "missed, with a mean error in a change of 0.92 eV, against a bar of 0.35 and 1.76 for predicting no change", "least_change_taken_as_resolved": "0.95 eV"}, "conduction offset": {"bar": "missed, with a mean error in a change of 0.70 eV, against a bar of 0.35 and 1.42 for predicting no change", "least_change_taken_as_resolved": "0.95 eV"}}}, "known_limit": "Our DFT code often warns that a k-mesh, which is shifted off Γ, lacks the crystal's symmetry. For 107 bulk crystals with that warning, the HSE06 gaps were within 0.1 eV of VASP's. Its effect on the slabs is untested.", "warnings": ["Nothing tests how far the two crystals would react in time, or whether this interface could be grown. Other faces, endings or oxygen contents can give very different values."], "caution": "Some of these results are doubtful; see the notes after them.", "substrate": {"formula": "Cu3TaS4", "space_group": "P-43m", "lattice_lengths_A": [5.448, 5.448, 5.448], "face": "(110)", "cells_in_the_ending": 1, "outer_planes_before_relaxing": "CuS, CuTaS₂ at 1.9 Å (the cut goes through a plane of Cu₂S₂, and leaves it partly filled, with CuS)", "on_the_relaxed_bare_face": "each element's outermost atom lies at a depth of 0.0 Å for S, 0.4 Å for Cu and 1.8 Å for Ta", "hse06_gap_eV": 2.85, "r2scan_rvv10_gap_without_spin_orbit_coupling_eV": 2.06, "spin_orbit_coupling_included": true, "bare_ionisation_energy_eV": null, "bare_electron_affinity_eV": null}, "film": {"formula": "BiAlO3", "space_group": "R3c", "lattice_lengths_A": [5.351, 5.351, 13.242], "face": "(11-20)", "cells_in_the_ending": 1, "outer_planes_before_relaxing": "O₂, Bi₂Al₂O at 1.4 Å, O at 1.6 Å, O₄ at 2.7 Å (the cut goes through a plane of O₄, and leaves it partly filled, with O₂)", "on_the_relaxed_bare_face": "each element's outermost atom lies at a depth of 0.0 Å for Bi, 0.2 Å for O and 1.4 Å for Al", "note": "The lattice lengths are the unstrained crystal's, and the bare levels the strained film's.", "hse06_gap_eV": 3.56, "r2scan_rvv10_gap_without_spin_orbit_coupling_eV": 3.33, "spin_orbit_coupling_included": true, "bare_ionisation_energy_eV": 6.02, "bare_electron_affinity_eV": 2.46}, "fit": "1 cell of BiAlO₃(11-20) on 1 of Cu₃TaS₄(110), with [1-10-1] along [001], in 42.0 Å² and 110 atoms; the film is strained by +1.8% and +0.8% in the plane and −0.6% along its normal", "values": {"valence_offset_eV": -1.73, "conduction_offset_eV": -1.02, "work_of_separation_J_per_m2": null, "shortest_distance_across_A": 1.91, "interface_dipole_eV": null, "alignment": "staggered (type II), with the lower conduction edge in BiAlO₃ and the higher valence edge in Cu₃TaS₄"}, "standard_errors": {}, "definitions": {"valence_offset_eV": "The film's valence edge less the substrate's.", "conduction_offset_eV": "The film's conduction edge less the substrate's.", "work_of_separation_J_per_m2": "The energy to part the interface into two relaxed slabs, with the film still strained.", "shortest_distance_across_A": "The shortest distance between an atom of the substrate and one of the film.", "interface_dipole_eV": "How far joining raises the film's levels against the substrate's, from where a common vacuum level puts them."}, "search": ["Cu₃TaS₄ ends, before relaxing and in one cell of its face, in CuS, CuTaS₂ at 1.9 Å (the cut goes through a plane of Cu₂S₂, and leaves it partly filled, with CuS)", "BiAlO₃ ends, before relaxing and in one cell of its face, in O₂, Bi₂Al₂O at 1.4 Å, O at 1.6 Å, O₄ at 2.7 Å (the cut goes through a plane of O₄, and leaves it partly filled, with O₂)"], "other_endings": null, "bonding": "shortest distance across 1.91 Å (O–Cu, the film's atom first); contacts within 1.17 times their covalent radii and 0.7 Å of both atoms' shortest: O–Cu 2.4 per nm² at 1.91 Å, O–Ta 2.4 per nm² at 2.20 Å, Bi–S 2.4 per nm² at 2.66 Å", "structure": {"cell_A": [[5.448, 0.0, 0.0], [0.0, 7.705, 0.0], [0.0, 0.0, 51.84]], "symbols": "Cu S Cu Ta S S S Cu Cu S Cu Ta S S S Cu Cu S Cu Ta S S S Cu Cu S Cu Ta S S S Cu Cu S Cu Ta S S S Cu O O O Bi Bi Al Al O O O O O O Bi Bi Al Al O O O O O O Bi Bi Al Al O O O O O O Bi Bi Al Al O O O O O O Bi Bi Al Al O O O O O O Bi Bi Al Al O O O O O O Bi Bi Al Al O O O", "substrate_atoms": 40, "positions_from_the_learned_potential_A": [[2.97, 6.0, 7.19], [4.17, 4.21, 6.74], [0.02, 3.92, 8.65], [2.74, 3.85, 8.55], [1.4, 5.8, 8.74], [1.37, 2.04, 8.6], [4.04, 3.8, 10.47], [2.65, 1.92, 10.51], [2.78, 5.72, 10.59], [4.05, 7.7, 10.59], [0.0, 0.0, 12.47], [2.72, 0.0, 12.47], [1.39, 1.89, 12.47], [1.39, 5.82, 12.47], [4.06, 0.0, 14.35], [2.72, 5.78, 14.39], [2.72, 1.93, 14.39], [4.06, 3.85, 14.43], [0.0, 3.85, 16.32], [2.72, 3.85, 16.32], [1.39, 5.74, 16.32], [1.39, 1.97, 16.32], [4.06, 3.85, 18.2], [2.72, 1.93, 18.25], [2.72, 5.78, 18.25], [4.06, 0.0, 18.29], [0.0, 0.0, 20.17], [2.72, 0.0, 20.17], [1.39, 1.89, 20.17], [1.39, 5.82, 20.17], [4.06, 7.68, 22.05], [2.78, 5.71, 22.03], [2.7, 1.9, 22.13], [3.93, 3.79, 22.19], [0.02, 3.98, 23.75], [2.7, 3.94, 24.26], [1.43, 5.83, 23.84], [1.25, 2.04, 23.88], [4.47, 4.61, 25.67], [2.85, 6.25, 25.51], [2.11, 4.21, 45.1], [1.56, 7.6, 44.84], [2.87, 1.89, 43.95], [0.6, 1.65, 43.86], [0.87, 5.61, 44.22], [2.88, 0.08, 43.51], [2.86, 3.64, 43.59], [2.82, 5.96, 43.33], [1.37, 3.67, 42.57], [4.43, 0.31, 42.58], [1.57, 0.43, 42.27], [4.12, 3.81, 42.33], [0.04, 5.83, 41.26], [3.25, 5.63, 41.06], [3.26, 1.88, 40.96], [0.24, 3.88, 41.14], [0.2, 0.0, 41.1], [0.03, 2.0, 40.81], [4.06, 7.7, 39.93], [1.56, 4.1, 39.82], [4.27, 4.05, 39.71], [1.34, 7.68, 39.61], [2.77, 1.98, 38.63], [0.46, 1.72, 38.43], [0.46, 5.57, 38.43], [2.92, 7.7, 38.43], [2.92, 3.85, 38.43], [2.77, 5.83, 38.23], [1.34, 3.83, 37.25], [4.3, 0.26, 37.17], [1.57, 0.26, 37.03], [4.07, 3.83, 36.95], [0.04, 5.83, 35.97], [3.19, 5.57, 35.77], [3.19, 1.72, 35.77], [0.2, 3.84, 35.77], [0.2, 7.7, 35.77], [0.04, 1.98, 35.57], [4.07, 7.69, 34.59], [1.57, 4.11, 34.51], [4.3, 4.11, 34.37], [1.34, 7.68, 34.29], [2.77, 1.98, 33.31], [0.46, 1.72, 33.11], [0.46, 5.57, 33.11], [2.92, 7.7, 33.11], [2.92, 3.85, 33.11], [2.77, 5.83, 32.91], [1.37, 3.86, 31.88], [4.26, 0.16, 31.82], [1.55, 0.24, 31.71], [4.1, 3.9, 31.66], [0.05, 5.85, 30.49], [3.23, 5.68, 30.56], [3.22, 1.82, 30.46], [0.18, 3.77, 30.43], [0.2, 0.1, 30.43], [5.44, 1.97, 30.39], [4.11, 7.68, 29.25], [1.43, 4.07, 29.09], [4.22, 4.08, 29.09], [1.32, 7.63, 28.96], [2.77, 1.98, 28.11], [1.03, 1.74, 26.56], [0.45, 5.74, 28.12], [2.85, 0.01, 28.02], [2.86, 3.86, 27.92], [2.69, 5.81, 27.72], [1.98, 3.6, 26.29], [2.57, 0.28, 26.28]], "relaxed_positions_A": [[2.97, 6.0, 7.19], [4.17, 4.21, 6.74], [0.02, 3.92, 8.65], [2.74, 3.85, 8.55], [1.4, 5.8, 8.74], [1.37, 2.04, 8.6], [4.04, 3.8, 10.47], [2.65, 1.92, 10.51], [2.78, 5.72, 10.59], [4.05, 7.7, 10.59], [0.0, 0.0, 12.47], [2.72, 0.0, 12.47], [1.39, 1.89, 12.47], [1.39, 5.82, 12.47], [4.06, 0.0, 14.35], [2.72, 5.78, 14.39], [2.72, 1.93, 14.39], [4.06, 3.85, 14.43], [0.0, 3.85, 16.32], [2.72, 3.85, 16.32], [1.39, 5.74, 16.32], [1.39, 1.97, 16.32], [4.06, 3.85, 18.2], [2.72, 1.93, 18.25], [2.72, 5.78, 18.25], [4.06, 0.0, 18.29], [0.0, 0.0, 20.17], [2.72, 0.0, 20.17], [1.39, 1.89, 20.17], [1.39, 5.82, 20.17], [4.07, 7.69, 22.05], [2.76, 5.72, 22.05], [2.69, 1.89, 22.15], [3.91, 3.79, 22.2], [0.01, 4.0, 23.78], [2.69, 3.97, 24.28], [1.42, 5.85, 23.85], [1.22, 2.06, 23.9], [4.45, 4.67, 25.7], [2.88, 6.33, 25.46], [2.1, 4.22, 45.13], [1.55, 7.61, 44.86], [2.86, 1.9, 43.97], [0.59, 1.66, 43.89], [0.86, 5.62, 44.24], [2.87, 0.09, 43.53], [2.85, 3.65, 43.62], [2.81, 5.97, 43.36], [1.36, 3.68, 42.59], [4.41, 0.32, 42.61], [1.55, 0.44, 42.3], [4.11, 3.82, 42.36], [0.03, 5.84, 41.29], [3.24, 5.64, 41.09], [3.24, 1.89, 40.99], [0.23, 3.89, 41.17], [0.19, 0.01, 41.13], [0.02, 2.01, 40.84], [4.05, 7.71, 39.96], [1.55, 4.11, 39.85], [4.26, 4.06, 39.74], [1.33, 7.7, 39.64], [2.75, 1.99, 38.65], [0.45, 1.73, 38.46], [0.45, 5.58, 38.46], [2.91, 7.71, 38.45], [2.91, 3.86, 38.46], [2.76, 5.84, 38.25], [1.33, 3.85, 37.27], [4.29, 0.27, 37.2], [1.56, 0.27, 37.05], [4.06, 3.84, 36.98], [0.03, 5.84, 35.99], [3.18, 5.58, 35.8], [3.18, 1.73, 35.8], [0.19, 3.86, 35.79], [0.19, 7.71, 35.8], [0.03, 1.99, 35.59], [4.06, 7.7, 34.61], [1.56, 4.13, 34.54], [4.29, 4.13, 34.39], [1.33, 7.7, 34.32], [2.75, 1.99, 33.33], [0.45, 1.73, 33.14], [0.45, 5.58, 33.14], [2.91, 7.71, 33.13], [2.91, 3.86, 33.14], [2.76, 5.84, 32.93], [1.35, 3.86, 31.93], [4.27, 0.18, 31.88], [1.54, 0.26, 31.75], [4.09, 3.9, 31.69], [0.05, 5.86, 30.54], [3.24, 5.68, 30.55], [3.22, 1.84, 30.47], [0.18, 3.78, 30.46], [0.2, 0.12, 30.47], [5.43, 1.98, 30.43], [4.1, 7.68, 29.31], [1.44, 4.07, 29.14], [4.23, 4.09, 29.13], [1.31, 7.64, 29.0], [2.8, 1.99, 28.16], [1.03, 1.74, 26.53], [0.48, 5.76, 28.14], [2.85, 0.04, 28.06], [2.86, 3.86, 27.95], [2.69, 5.82, 27.81], [1.99, 3.6, 26.33], [2.6, 0.31, 26.32]], "largest_force_eV_per_A": 0.077}, "notes_on_the_results": {"warnings": ["Cu₃TaS₄'s bare levels, and so the dipole, are those of its partly filled plane, and may be far from a real surface's. So may the line-up, where the crystals hardly bond.", "BiAlO₃'s bare levels, and so the dipole, are those of its partly filled plane, and may be far from a real surface's. So may the line-up, where the crystals hardly bond.", "The joined cell has rearranged, moving an atom of Bi in BiAlO₃ by 1.4 Å, and another search could end elsewhere.", "Alone, the slab of BiAlO₃ has rearranged, moving an atom of O by 2.3 Å. Its bare levels are that slab's, and the work is measured against it.", "The joined cell is the search's own, and wasn't started again from the lower bare film, so it may not be the lowest. A lower one would have a higher work, and could have another line-up and dipole.", "The comparison with measurements had each search's own bare slabs and joined cell, so it doesn't test a work that is found this way.", "The comparison with measurements had no search of the whole zone, and took every spin–orbit shift from r²SCAN, so it doesn't test how the edges of BiAlO₃ are found here."], "why_null": "Values of bare_ionisation_energy_eV, bare_electron_affinity_eV, work_of_separation_J_per_m2, interface_dipole_eV and other_endings that aren't known to be sound are left out."}, "run_times": ["structure search with the learned potential PET-MAD and D3 (110 atoms): 648 s on 16 vCPUs (Intel Xeon).", "r²SCAN+rVV10 potentials and edges of a bulk crystal in our DFT code, 2 runs (8 to 10 atoms): 5 to 9 s each on 16 vCPUs (AMD EPYC).", "HSE06 band edges of a bulk crystal in our DFT code, 2 runs (8 to 10 atoms): 10 to 15 s each on 16 vCPUs (AMD EPYC).", "r²SCAN+rVV10 relaxation of a slab in our DFT code, 7 runs (40 to 110 atoms): 67 to 910 s each on 16 vCPUs (Intel Xeon).", "r²SCAN+rVV10 single point of a slab in our DFT code, 7 runs (40 to 110 atoms): 59 to 253 s each on 16 vCPUs (Intel Xeon).", "r²SCAN+rVV10 relaxation of the film that starts from the table's slab in our DFT code (70 atoms): 81 s on 16 vCPUs (Intel Xeon).", "r²SCAN+rVV10 single point of the film that starts from the table's slab in our DFT code (70 atoms): 33 s on 16 vCPUs (Intel Xeon).", "HSE06 band edges of Cu₃TaS₄, at listed points and over the zone, in our DFT code (8 atoms): 20 s on 16 vCPUs (AMD EPYC).", "HSE06 band edges of BiAlO₃, at listed points and over the zone, in our DFT code (10 atoms): 27 s on 16 vCPUs (AMD EPYC).", "HSE06 band edges of BiAlO₃ over the zone, without and with spin–orbit coupling, each started from r²SCAN, in our DFT code (10 atoms): 549 s on 16 vCPUs (Intel Xeon)."]}